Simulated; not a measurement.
{"material": "P4/nmm HfSiS(001) on P6₃mc CdSe(10-10)", "family": "metals on semiconductors and insulators", "design": {"substrate": "CdSe", "film": "HfSiS", "fit": 1}, "method": "One abrupt interface between two stoichiometric slabs in vacuum, at 0 K, with the film strained to the substrate. Indices are on the axes of each space group's standard setting. Each crystal was relaxed beforehand in r²SCAN+rVV10 in VASP. The learned potential PET-MAD ranked its faces and endings, and with D3 chose the arrangement, and but for magnetic metals and some other magnets set the film's thinning and inner displacements and each slab's far face, which DFT holds as they are. r²SCAN+rVV10 in our DFT code (PAW, 480 eV, dipole correction) relaxed up to 6 Å on each side of the interface, and the same atoms of each slab alone, for up to three pairs of endings. The values are those of the pair with the highest work of separation less the cost of its two cuts, which is the potential's less what the bare slabs gain in DFT. Band edges are those of the unstrained bulk crystals in HSE06, plus any spin–orbit shift from r²SCAN in VASP, lined up by the atoms' potentials in each slab's middle, and followed to the interface along any field there.", "check_against_measurements": {"summary": "The barriers were compared with published measurements on 249 pairs, whatever face was measured and with a pair's two barriers related by its measured gap, and were 0.45 eV off for electrons and 0.53 for holes (root mean square), with the largest misses on wide gaps. Their differences between two substrates under one metal beat predicting none, though for electrons only narrowly without the gaps of over 5 eV, but those between two metals on one substrate didn't: they were 0.44 eV off against 0.38, though 70% of those measured at 0.2 eV or more had the right sign. The works were compared with those of 62 pairs, mostly from liquid drops on ceramics or glass and then raised by 28% (the median by which the solid metals' calculated surface energies exceed their liquids' measured surface tensions), and were 0.76 J/m² too high on average, most of all on nitrides, SiC and diamond, and their differences were worse than predicting none (1.04 against 0.54 J/m²). The dipole is unchecked. Where two metals' barriers were calculated to differ by 0.65 eV or more, the measured difference was typically a third of that, so a ranking of metals is the calculation's, and may not hold in real contacts. The 25 electron barriers that were calculated at 0.6 eV or less, with 1.5 eV or more for holes, were 0.5 eV too low on average. About a fifth of the library was added after this comparison: most of its magnets, ordered alloys and semimetals, every crystal of over 24 atoms, and those with Pr, Nd or a noble gas. Eleven electron barriers with those metals, seven of them Cr's, were then 0.77 eV off, or 0.43 without Cr on BN, which was 2.2 eV too low. Three more were stopped unfinished.", "properties": {"electron barrier": {"bar": "missed, with an error in a change of substrate of 0.63 eV, against a bar of 0.40 and 1.31 for predicting no change", "least_change_taken_as_resolved": "0.65 eV"}, "hole barrier": {"bar": "missed, with an error in a change of substrate of 0.80 eV, against a bar of 0.40 and 1.71 for predicting no change", "least_change_taken_as_resolved": "0.8 eV"}}, "failed": {"a barrier's change between two metals on one substrate": "an error of 0.44 eV, against a bar of 0.40 and 0.38 for predicting no change", "work of separation": "an error in a change of 1.04 J/m², against a bar of 0.45 and 0.54 for predicting no change"}}, "known_limit": "Against measurements of liquid metals on crystals with a gap, this method's works of separation did worse than predicting no change. They are those of ideal, clean faces, and can be many times the measured ones, above all on diamond, SiC and nitrides.", "warnings": ["Nothing tests how far the two crystals would react in time, or whether this interface could be grown. Other faces, endings or oxygen contents can give very different values."], "caution": "Some of these results are doubtful; see the notes after them.", "substrate": {"formula": "CdSe", "space_group": "P6_3mc", "lattice_lengths_A": [4.328, 4.328, 7.049], "face": "(10-10)", "cells_in_the_ending": 1, "outer_planes_before_relaxing": "CdSe, CdSe at 1.2 Å", "on_the_relaxed_bare_face": "each element's outermost atom lies at a depth of 0.0 Å for Se and 0.8 Å for Cd", "hse06_gap_eV": 1.46, "r2scan_rvv10_gap_without_spin_orbit_coupling_eV": 1.08, "spin_orbit_coupling_included": true, "bare_ionisation_energy_eV": 6.23, "bare_electron_affinity_eV": 4.77}, "film": {"formula": "HfSiS", "space_group": "P4/nmm", "lattice_lengths_A": [3.515, 3.515, 7.999], "face": "(001)", "cells_in_the_ending": 1, "outer_planes_before_relaxing": "S, Hf at 0.9 Å", "on_the_relaxed_bare_face": "each element's outermost atom lies at a depth of 0.0 Å for S, 1.0 Å for Hf and 3.1 Å for Si", "note": "The lattice lengths are the unstrained crystal's, and the bare levels the strained film's.", "bare_work_function_eV": 4.71}, "fit": "10 cells of HfSiS(001) on 4 of CdSe(10-10), with [100] along [0001], in 122.0 Å² and 216 atoms; the film is strained by +0.3% and −1.5% in the plane and +0.8% along its normal", "values": {"electron_barrier_eV": 0.08, "hole_barrier_eV": 1.38, "work_of_separation_J_per_m2": 0.32, "shortest_distance_across_A": 2.95, "interface_dipole_eV": -0.14}, "standard_errors": {"electron_barrier_eV": 0.2, "hole_barrier_eV": 0.2, "interface_dipole_eV": 0.2}, "definitions": {"electron_barrier_eV": "The substrate's conduction edge less the Fermi level.", "hole_barrier_eV": "The Fermi level less the substrate's valence edge.", "work_of_separation_J_per_m2": "The energy to part the interface into two relaxed slabs, with the film still strained.", "shortest_distance_across_A": "The shortest distance between an atom of the substrate and one of the film.", "interface_dipole_eV": "How far joining raises the film's levels against the substrate's, from where a common vacuum level puts them.", "standard_errors": "Rough allowances for tied endings, a field in a slab, charge in r²SCAN's bands or a semimetal's gap on the k-mesh. They aren't statistical, and leave out the method's own error."}, "search": ["the learned potential PET-MAD, with D3's dispersion, relaxed 32 placings, and has a work of separation of 0.33 J/m² for this one", "CdSe ends, before relaxing and in one cell of its face, in CdSe, CdSe at 1.2 Å", "HfSiS ends, before relaxing and in one cell of its face, in S, Hf at 0.9 Å"], "other_endings": [], "bonding": "shortest distance across 2.95 Å (S–Cd, the film's atom first); contacts within 1.17 times their covalent radii and 0.7 Å of both atoms' shortest: Hf–Se 1.6 per nm² at 3.31–3.32 Å", "structure": {"cell_A": [[0.0, 7.049, 0.0], [-17.314, 0.0, 0.0], [0.0, 0.0, 50.4]], "symbols": "Cd Se Cd Se Cd Se Cd Se Cd Se Cd Se Cd Se Cd Se Cd Se Cd Se Cd Se Cd Se Cd Se Cd Se Cd Se Cd Se Cd Se Cd Se Cd Se Cd Se Cd Se Cd Se Cd Se Cd Se Cd Se Cd Se Cd Se Cd Se Cd Se Cd Se Cd Se Cd Se Cd Se Cd Se Cd Se Cd Se Cd Se Cd Se Cd Se Cd Se Cd Se Cd Se Cd Se Cd Se Cd Se Cd Se Cd Se Cd Se S Hf Si Si Hf S S Hf Si Si Hf S S Hf Si Si Hf S S Hf Si Si Hf S S Hf Si Si Hf S S Hf Si Si Hf S S Hf Si Si Hf S S Hf Si Si Hf S S Hf Si Si Hf S S Hf Si Si Hf S S Hf Si Si Hf S S Hf Si Si Hf S S Hf Si Si Hf S S Hf Si Si Hf S S Hf Si Si Hf S S Hf Si Si Hf S S Hf Si Si Hf S S Hf Si Si Hf S S Hf Si Si Hf S S Hf Si Si Hf S", "substrate_atoms": 96, "positions_from_the_learned_potential_A": [[-10.82, 6.54, 7.58], [-10.82, 4.15, 6.75], [-12.99, 3.52, 8.09], [-12.98, 0.8, 8.21], [-8.66, 7.0, 10.73], [-8.66, 4.35, 10.65], [-10.82, 3.52, 11.93], [-10.82, 0.87, 11.93], [-10.82, 7.05, 14.42], [-10.82, 4.39, 14.42], [-12.99, 3.52, 15.67], [-12.99, 0.87, 15.67], [-8.66, 7.05, 18.17], [-8.66, 4.39, 18.17], [-10.82, 3.52, 19.42], [-10.82, 0.87, 19.42], [-10.82, 7.05, 21.92], [-10.82, 4.39, 21.92], [-12.98, 3.53, 23.17], [-12.99, 0.88, 23.14], [-8.49, 0.01, 25.63], [-8.64, 4.38, 25.69], [-10.82, 3.17, 26.51], [-10.71, 0.65, 26.79], [-6.49, 6.54, 7.58], [-6.49, 4.15, 6.75], [-8.66, 3.52, 8.09], [-8.66, 0.8, 8.21], [-4.33, 7.0, 10.73], [-4.33, 4.35, 10.65], [-6.49, 3.52, 11.93], [-6.49, 0.87, 11.93], [-6.49, 7.05, 14.42], [-6.49, 4.39, 14.42], [-8.66, 3.52, 15.67], [-8.66, 0.87, 15.67], [-4.33, 7.05, 18.17], [-4.33, 4.39, 18.17], [-6.49, 3.52, 19.42], [-6.49, 0.87, 19.42], [-6.49, 7.05, 21.92], [-6.49, 4.39, 21.92], [-8.65, 3.52, 23.16], [-8.63, 0.87, 23.15], [-4.33, 7.05, 25.61], [-4.33, 4.38, 25.68], [-6.5, 3.2, 26.53], [-6.38, 0.71, 27.05], [-2.16, 6.54, 7.58], [-2.16, 4.15, 6.75], [-4.33, 3.52, 8.09], [-4.33, 0.8, 8.21], [-17.31, 7.0, 10.73], [-0.0, 4.35, 10.65], [-2.16, 3.52, 11.93], [-2.16, 0.87, 11.93], [-2.16, 7.05, 14.42], [-2.16, 4.39, 14.42], [-4.33, 3.52, 15.67], [-4.33, 0.87, 15.67], [-0.0, 7.05, 18.17], [-0.0, 4.39, 18.17], [-2.16, 3.52, 19.42], [-2.16, 0.87, 19.42], [-2.16, 7.05, 21.92], [-2.16, 4.39, 21.92], [-4.33, 3.53, 23.15], [-4.33, 0.88, 23.15], [-0.17, 0.01, 25.64], [-0.01, 4.38, 25.69], [-2.15, 3.2, 26.53], [-2.29, 0.71, 27.05], [-15.15, 6.54, 7.58], [-15.15, 4.15, 6.75], [-17.31, 3.52, 8.09], [-17.31, 0.8, 8.21], [-12.98, 7.0, 10.73], [-12.99, 4.35, 10.65], [-15.15, 3.52, 11.93], [-15.15, 0.87, 11.93], [-15.15, 7.05, 14.42], [-15.15, 4.39, 14.42], [-17.31, 3.52, 15.67], [-17.31, 0.87, 15.67], [-12.99, 7.05, 18.17], [-12.99, 4.39, 18.17], [-15.15, 3.52, 19.42], [-15.15, 0.87, 19.42], [-15.15, 7.05, 21.92], [-15.15, 4.39, 21.92], [-0.0, 3.52, 23.16], [-0.02, 0.87, 23.15], [-12.98, 0.01, 25.64], [-12.98, 4.37, 25.72], [-15.15, 3.17, 26.51], [-15.26, 0.65, 26.77], [-16.47, 4.34, 43.65], [-14.74, 2.58, 42.67], [-16.47, 2.58, 40.54], [-14.74, 4.34, 40.55], [-16.47, 4.34, 38.41], [-14.74, 2.58, 37.51], [-16.47, 4.34, 35.56], [-14.74, 2.58, 34.66], [-16.47, 2.58, 32.52], [-14.74, 4.34, 32.56], [-16.46, 4.35, 30.45], [-14.72, 2.65, 29.45], [-13.01, 4.34, 43.65], [-11.28, 2.58, 42.67], [-13.01, 2.58, 40.54], [-11.28, 4.34, 40.55], [-13.01, 4.34, 38.41], [-11.28, 2.58, 37.51], [-13.01, 4.34, 35.56], [-11.28, 2.58, 34.66], [-13.01, 2.58, 32.53], [-11.28, 4.34, 32.56], [-13.01, 4.36, 30.46], [-11.3, 2.65, 29.45], [-9.55, 4.34, 43.65], [-7.81, 2.58, 42.67], [-9.55, 2.58, 40.54], [-7.82, 4.34, 40.55], [-9.55, 4.34, 38.41], [-7.81, 2.58, 37.51], [-9.55, 4.34, 35.56], [-7.81, 2.58, 34.66], [-9.55, 2.58, 32.52], [-7.82, 4.34, 32.54], [-9.56, 4.35, 30.44], [-7.86, 2.63, 29.4], [-6.08, 4.34, 43.65], [-4.35, 2.58, 42.67], [-6.08, 2.58, 40.54], [-4.35, 4.34, 40.55], [-6.08, 4.34, 38.41], [-4.35, 2.58, 37.51], [-6.08, 4.34, 35.56], [-4.35, 2.58, 34.66], [-6.09, 2.57, 32.5], [-4.35, 4.34, 32.53], [-6.09, 4.35, 30.41], [-4.35, 2.62, 29.38], [-2.62, 4.34, 43.65], [-0.89, 2.58, 42.67], [-2.62, 2.58, 40.54], [-0.89, 4.34, 40.55], [-2.62, 4.34, 38.41], [-0.89, 2.58, 37.51], [-2.62, 4.34, 35.56], [-0.89, 2.58, 34.66], [-2.62, 2.57, 32.5], [-0.89, 4.34, 32.54], [-2.61, 4.35, 30.41], [-0.85, 2.64, 29.41], [-16.47, 0.82, 43.65], [-14.74, 6.1, 42.67], [-16.47, 6.11, 40.54], [-14.74, 0.82, 40.55], [-16.47, 0.82, 38.41], [-14.74, 6.1, 37.51], [-16.47, 0.82, 35.56], [-14.74, 6.1, 34.66], [-16.47, 6.11, 32.53], [-14.74, 0.82, 32.53], [-16.45, 0.81, 30.38], [-14.71, 6.06, 29.49], [-13.01, 0.82, 43.65], [-11.28, 6.1, 42.67], [-13.01, 6.11, 40.54], [-11.28, 0.82, 40.55], [-13.01, 0.82, 38.41], [-11.28, 6.1, 37.51], [-13.01, 0.82, 35.56], [-11.28, 6.1, 34.66], [-13.01, 6.11, 32.55], [-11.28, 0.82, 32.53], [-13.01, 0.81, 30.42], [-11.31, 6.06, 29.49], [-9.55, 0.82, 43.65], [-7.81, 6.1, 42.67], [-9.55, 6.11, 40.54], [-7.82, 0.82, 40.55], [-9.55, 0.82, 38.41], [-7.81, 6.1, 37.51], [-9.55, 0.82, 35.56], [-7.81, 6.1, 34.66], [-9.55, 6.11, 32.53], [-7.82, 0.82, 32.5], [-9.57, 0.81, 30.38], [-7.87, 6.05, 29.43], [-6.08, 0.82, 43.65], [-4.35, 6.1, 42.67], [-6.08, 6.11, 40.54], [-4.35, 0.82, 40.55], [-6.08, 0.82, 38.41], [-4.35, 6.1, 37.51], [-6.08, 0.82, 35.56], [-4.35, 6.1, 34.66], [-6.09, 6.11, 32.5], [-4.35, 0.82, 32.49], [-6.1, 0.8, 30.31], [-4.35, 6.05, 29.4], [-2.62, 0.82, 43.65], [-0.89, 6.1, 42.67], [-2.62, 6.11, 40.54], [-0.89, 0.82, 40.55], [-2.62, 0.82, 38.41], [-0.89, 6.1, 37.51], [-2.62, 0.82, 35.56], [-0.89, 6.1, 34.66], [-2.62, 6.11, 32.51], [-0.89, 0.82, 32.5], [-2.61, 0.8, 30.31], [-0.83, 6.05, 29.44]], "relaxed_positions_A": [[-10.82, 6.54, 7.58], [-10.82, 4.15, 6.75], [-12.99, 3.52, 8.09], [-12.98, 0.8, 8.21], [-8.66, 7.0, 10.73], [-8.66, 4.35, 10.65], [-10.82, 3.52, 11.93], [-10.82, 0.87, 11.93], [-10.82, 7.05, 14.42], [-10.82, 4.39, 14.42], [-12.99, 3.52, 15.67], [-12.99, 0.87, 15.67], [-8.66, 7.05, 18.17], [-8.66, 4.39, 18.17], [-10.82, 3.52, 19.42], [-10.82, 0.87, 19.42], [-10.82, 7.05, 21.92], [-10.82, 4.39, 21.92], [-12.99, 3.53, 23.18], [-12.98, 0.88, 23.13], [-8.49, -0.0, 25.62], [-8.65, 4.37, 25.69], [-10.83, 3.18, 26.56], [-10.7, 0.65, 26.77], [-6.49, 6.54, 7.58], [-6.49, 4.15, 6.75], [-8.66, 3.52, 8.09], [-8.66, 0.8, 8.21], [-4.33, 7.0, 10.73], [-4.33, 4.35, 10.65], [-6.49, 3.52, 11.93], [-6.49, 0.87, 11.93], [-6.49, 7.05, 14.42], [-6.49, 4.39, 14.42], [-8.66, 3.52, 15.67], [-8.66, 0.87, 15.67], [-4.33, 7.05, 18.17], [-4.33, 4.39, 18.17], [-6.49, 3.52, 19.42], [-6.49, 0.87, 19.42], [-6.49, 7.05, 21.92], [-6.49, 4.39, 21.92], [-8.66, 3.52, 23.16], [-8.63, 0.88, 23.13], [-4.33, 7.04, 25.61], [-4.33, 4.36, 25.67], [-6.5, 3.16, 26.48], [-6.39, 0.68, 27.04], [-2.16, 6.54, 7.58], [-2.16, 4.15, 6.75], [-4.33, 3.52, 8.09], [-4.33, 0.8, 8.21], [-17.31, 7.0, 10.73], [-0.0, 4.35, 10.65], [-2.16, 3.52, 11.93], [-2.16, 0.87, 11.93], [-2.16, 7.05, 14.42], [-2.16, 4.39, 14.42], [-4.33, 3.52, 15.67], [-4.33, 0.87, 15.67], [0.0, 7.05, 18.17], [0.0, 4.39, 18.17], [-2.16, 3.52, 19.42], [-2.16, 0.87, 19.42], [-2.16, 7.05, 21.92], [-2.16, 4.39, 21.92], [-4.33, 3.53, 23.15], [-4.33, 0.87, 23.14], [-0.17, -0.0, 25.62], [-0.0, 4.37, 25.69], [-2.15, 3.16, 26.48], [-2.28, 0.68, 27.03], [-15.15, 6.54, 7.58], [-15.15, 4.15, 6.75], [-17.31, 3.52, 8.09], [-17.31, 0.8, 8.21], [-12.98, 7.0, 10.73], [-12.99, 4.35, 10.65], [-15.15, 3.52, 11.93], [-15.15, 0.87, 11.93], [-15.15, 7.05, 14.42], [-15.15, 4.39, 14.42], [-17.31, 3.52, 15.67], [-17.31, 0.87, 15.67], [-12.99, 7.05, 18.17], [-12.99, 4.39, 18.17], [-15.15, 3.52, 19.42], [-15.15, 0.87, 19.42], [-15.15, 7.05, 21.92], [-15.15, 4.39, 21.92], [0.0, 3.52, 23.16], [-0.02, 0.87, 23.13], [-12.97, 0.02, 25.64], [-12.98, 4.38, 25.71], [-15.14, 3.18, 26.57], [-15.26, 0.65, 26.74], [-16.47, 4.35, 43.72], [-14.74, 2.59, 42.73], [-16.47, 2.59, 40.61], [-14.74, 4.35, 40.62], [-16.47, 4.35, 38.48], [-14.74, 2.59, 37.58], [-16.47, 4.35, 35.62], [-14.74, 2.59, 34.72], [-16.47, 2.58, 32.56], [-14.74, 4.35, 32.6], [-16.46, 4.36, 30.46], [-14.72, 2.65, 29.44], [-13.01, 4.35, 43.72], [-11.28, 2.59, 42.73], [-13.01, 2.59, 40.61], [-11.28, 4.35, 40.62], [-13.01, 4.35, 38.48], [-11.28, 2.59, 37.58], [-13.01, 4.35, 35.62], [-11.28, 2.59, 34.72], [-13.01, 2.58, 32.58], [-11.28, 4.35, 32.59], [-13.01, 4.37, 30.48], [-11.3, 2.65, 29.44], [-9.55, 4.35, 43.72], [-7.82, 2.59, 42.73], [-9.55, 2.59, 40.61], [-7.82, 4.35, 40.62], [-9.55, 4.35, 38.48], [-7.82, 2.59, 37.58], [-9.55, 4.35, 35.62], [-7.82, 2.59, 34.72], [-9.55, 2.58, 32.56], [-7.82, 4.35, 32.57], [-9.57, 4.36, 30.46], [-7.86, 2.64, 29.42], [-6.09, 4.35, 43.72], [-4.35, 2.59, 42.73], [-6.09, 2.59, 40.61], [-4.36, 4.35, 40.62], [-6.09, 4.35, 38.48], [-4.35, 2.59, 37.58], [-6.09, 4.35, 35.62], [-4.35, 2.59, 34.72], [-6.09, 2.58, 32.54], [-4.35, 4.35, 32.56], [-6.09, 4.35, 30.43], [-4.35, 2.63, 29.4], [-2.62, 4.35, 43.72], [-0.89, 2.59, 42.73], [-2.62, 2.59, 40.61], [-0.89, 4.35, 40.62], [-2.62, 4.35, 38.48], [-0.89, 2.59, 37.58], [-2.62, 4.35, 35.62], [-0.89, 2.59, 34.72], [-2.62, 2.58, 32.54], [-0.89, 4.35, 32.57], [-2.61, 4.35, 30.44], [-0.85, 2.64, 29.42], [-16.47, 0.83, 43.72], [-14.74, 6.11, 42.73], [-16.47, 6.11, 40.61], [-14.74, 0.83, 40.62], [-16.47, 0.83, 38.48], [-14.74, 6.11, 37.58], [-16.47, 0.83, 35.62], [-14.74, 6.11, 34.72], [-16.47, 6.12, 32.57], [-14.74, 0.83, 32.56], [-16.46, 0.82, 30.41], [-14.71, 6.07, 29.5], [-13.01, 0.83, 43.72], [-11.28, 6.11, 42.73], [-13.01, 6.11, 40.61], [-11.28, 0.83, 40.62], [-13.01, 0.83, 38.48], [-11.28, 6.11, 37.58], [-13.01, 0.83, 35.62], [-11.28, 6.11, 34.72], [-13.01, 6.12, 32.59], [-11.28, 0.83, 32.56], [-13.01, 0.82, 30.45], [-11.32, 6.07, 29.5], [-9.55, 0.83, 43.72], [-7.82, 6.11, 42.73], [-9.55, 6.11, 40.61], [-7.82, 0.83, 40.62], [-9.55, 0.83, 38.48], [-7.82, 6.11, 37.58], [-9.55, 0.83, 35.62], [-7.82, 6.11, 34.72], [-9.55, 6.12, 32.57], [-7.81, 0.83, 32.53], [-9.56, 0.82, 30.4], [-7.88, 6.07, 29.45], [-6.09, 0.83, 43.72], [-4.35, 6.11, 42.73], [-6.09, 6.11, 40.61], [-4.36, 0.83, 40.62], [-6.09, 0.83, 38.48], [-4.35, 6.11, 37.58], [-6.09, 0.83, 35.62], [-4.35, 6.11, 34.72], [-6.09, 6.12, 32.54], [-4.35, 0.83, 32.52], [-6.1, 0.81, 30.33], [-4.35, 6.06, 29.42], [-2.62, 0.83, 43.72], [-0.89, 6.11, 42.73], [-2.62, 6.11, 40.61], [-0.89, 0.83, 40.62], [-2.62, 0.83, 38.48], [-0.89, 6.11, 37.58], [-2.62, 0.83, 35.62], [-0.89, 6.11, 34.72], [-2.62, 6.12, 32.54], [-0.9, 0.83, 32.54], [-2.61, 0.81, 30.33], [-0.83, 6.07, 29.45]], "largest_force_eV_per_A": 0.01}, "notes_on_the_results": {"warnings": ["The Fermi level has reached r²SCAN's own conduction band, whose carriers hold it back, so the barriers are less sure. The edges are read just behind the relaxed atoms.", "HfSiS has few states at its Fermi level, which its faces, strain or doping can therefore move, and it's calculated without spin–orbit coupling."]}, "run_times": ["structure search with the learned potential PET-MAD and D3 (216 atoms): 207 s on 16 vCPUs (Intel Xeon).", "r²SCAN+rVV10 potentials and edges of a bulk crystal in our DFT code (4 atoms): 6 s on 16 vCPUs (AMD EPYC).", "HSE06 band edges of a bulk crystal in our DFT code (4 atoms): 26 s on 16 vCPUs (Intel Xeon).", "r²SCAN+rVV10 relaxation of a slab in our DFT code, 3 runs (96 to 216 atoms): 83 to 1,505 s each on 16 vCPUs (AMD EPYC).", "r²SCAN+rVV10 single point of a slab in our DFT code (216 atoms): 389 s on 60 vCPUs (AMD EPYC).", "r²SCAN+rVV10 single point of a slab in our DFT code, 2 runs (96 to 120 atoms): 108 to 282 s each on 16 vCPUs (AMD EPYC)."]}